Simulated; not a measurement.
{"formula": "FrCu3SeS", "space_group": "P3m1", "property": "band gap", "method": {"name": "HSE06, without phonons or spin–orbit coupling, but for the values that name the coupling", "program": "dft", "known_error": "In our tests on 80 compounds of Cu or Ag, HSE06 missed the measured gap by 0.35 eV on average, and was usually too narrow."}, "notes": ["The change that spin–orbit coupling makes to the gap is from HSE06 made self-consistent with it.", "The remaining notes are on the crystal's structure and ground state.", "Nearly all the compounds of Fr from which the hull is built are copies of like elements' compounds, so a missing competing phase is likelier than usual."], "structure": {"cell": {"a": 5.294, "c": 7.027}, "sites": [["Fr", "1a", 0, 0, 0], ["Cu", "3d", 0.5002, 0.4998, 0.4745], ["Se", "1b", "1/3", "2/3", 0.7153], ["S", "1c", "2/3", "1/3", 0.2571]], "relaxed_in": "r²SCAN+rVV10", "starting_structure": "a guess, made by putting other elements into another crystal's structure, with its cell estimated from like compounds, by learned potentials and a fit to DFT's volumes"}, "values": {"band_gap_eV": 2.63, "gap_type": "indirect, but nearly direct", "valence_top_at": "A", "conduction_bottom_at": "Γ", "least_direct_gap_eV": 2.65, "least_direct_gap_at": "A", "band_gap_with_spin_orbit_eV": 2.58, "least_direct_gap_with_spin_orbit_eV": 2.6}, "ground_state": {"method": "r²SCAN+rVV10", "program": "dft", "energy_above_hull_meV_per_atom": 46, "band_gap_eV": 1.66, "band_gap_with_spin_orbit_eV": 1.61, "magnetic_order": "none"}, "run_times": {"this_property": ["HSE06 single point (6 atoms, 72 k-points): 16 s on 16 vCPUs (Intel Xeon).", "HSE06 single point with band energies (6 atoms, 36 k-points, bands at 1 k-point): 9 s on 16 vCPUs (AMD EPYC).", "HSE06+SOC single point with band energies (6 atoms, 36 k-points, bands at 1 k-point): 3.2 min on 32 vCPUs (AMD EPYC).", "Together these used 1.8 vCPU-hours."]}}